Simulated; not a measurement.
{"formula": "YMg11Pt", "space_group": "C2/m", "property": "plasma frequency and Fermi velocity", "method": {"name": "r²SCAN", "program": "The DFT code and BoltzTraP2 26.3.1", "known_error": "In our tests on 28 metals, its plasma frequencies missed the measured ones by 13% in the median and were mostly too high, most of all in the magnets Fe and FeSn, at 1.7 and 2.6 times the measured."}, "notes": ["BoltzTraP2 interpolated the bands from 4599 irreducible k-points. The sums over the Fermi surface are at 300 K, without spin–orbit coupling. The plasma frequency is Drude's, unscreened. All electrons are taken to have one mean free path λ, which isn't calculated. Correlations that make electrons heavier are left out."], "structure": {"cell": {"a": 5.677, "b": 14.228, "c": 7.571, "beta": 111.11}, "sites": [["Y", "2a", 0, 0, 0], ["Mg", "2c", 0, 0, 0.5], ["Mg", "4e", 0.25, 0.25, 0], ["Mg", "8j", 0.0962, 0.3983, 0.2184], ["Mg", "8j", 0.1949, 0.1666, 0.3603], ["Pt", "2d", 0, 0.5, 0.5]], "relaxed_in": "r²SCAN", "starting_structure": "a guess, made by putting other elements into a known structure and scaling its cell"}, "values": {"plasma_frequency_eV": 4.56, "rms_fermi_velocity_1e5_m_per_s": 6.06, "resistivity_times_mean_free_path_1e-16_ohm_m2": 15.7, "lowest_plasma_frequency_eV": 4.46, "highest_plasma_frequency_eV": 4.75, "resistivity_times_mean_free_path_along_best_axis_1e-16_ohm_m2": 15.1, "resistivity_times_mean_free_path_along_worst_axis_1e-16_ohm_m2": 16.6}, "ground_state": {"method": "r²SCAN", "program": "dft", "energy_above_hull_meV_per_atom": 36, "magnetic_order": "none"}, "notes_on_the_results": {"notes": ["The plasma frequency is 4.75 eV at 7° from the normal to the bc plane, 4.48 along b and 4.46 at 7° from c, with a root mean square of 4.56. On their own k-mesh, these sums have 0.48 states per eV and atom at the Fermi level.", "The resistivity times λ is 15.1 × 10⁻¹⁶ Ω m² at 17° from the normal to the bc plane, 15.5 along b and 16.6 at 17° from c, with a harmonic mean of 15.7."]}, "run_times": {"this_property": ["r²SCAN single point with band energies, 11 runs (13 atoms, 192 k-points): from 12 s (bands at 97 k-points) to 58 s (bands at 1,533 k-points) on 16 vCPUs (AMD EPYC), summing to 5.5 min.", "BoltzTraP2, band interpolation and Boltzmann transport, 4 runs (13 atoms): from 5 s (7 bands, 97 irreducible k-points) to 18 s (8 bands, 1,646 irreducible k-points) on 4 vCPUs (AMD EPYC), summing to 37 s.", "BoltzTraP2, band interpolation and Boltzmann transport (13 atoms, 8 bands, 4,599 irreducible k-points): 2.1 min on 32 vCPUs (AMD EPYC).", "Together these used 2.6 vCPU-hours."]}}